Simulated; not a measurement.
{"material": "Fm-3m Cu(100) on I-43m Li₃NbO₄(100)", "family": "metals on semiconductors and insulators", "design": {"substrate": "Li3NbO4", "film": "Cu", "fit": 1}, "method": "One abrupt interface between two stoichiometric slabs in vacuum, at 0 K, with the film strained to the substrate. Indices are on the axes of each space group's standard setting. Each crystal was relaxed beforehand in r²SCAN+rVV10 in VASP. The learned potential PET-MAD ranked its faces and endings, and with D3 chose the arrangement, and but for magnetic metals and some other magnets set the film's thinning and inner displacements and each slab's far face, which DFT holds as they are. r²SCAN+rVV10 in our DFT code (PAW, 480 eV, dipole correction) relaxed up to 6 Å on each side of the interface, and the same atoms of each slab alone, for up to three pairs of endings. The values are those of the pair with the highest work of separation less the cost of its two cuts, which is the potential's less what the bare slabs gain in DFT. Band edges are those of the unstrained bulk crystals in HSE06, plus any spin–orbit shift from r²SCAN in VASP, lined up by the atoms' potentials in each slab's middle, and followed to the interface along any field there.", "check_against_measurements": {"summary": "The barriers were compared with published measurements on 249 pairs, whatever face was measured and with a pair's two barriers related by its measured gap, and were 0.45 eV off for electrons and 0.53 for holes (root mean square), with the largest misses on wide gaps. Their differences between two substrates under one metal beat predicting none, though for electrons only narrowly without the gaps of over 5 eV, but those between two metals on one substrate didn't: they were 0.44 eV off against 0.38, though 70% of those measured at 0.2 eV or more had the right sign. The works were compared with those of 62 pairs, mostly from liquid drops on ceramics or glass and then raised by 28% (the median by which the solid metals' calculated surface energies exceed their liquids' measured surface tensions), and were 0.76 J/m² too high on average, most of all on nitrides, SiC and diamond, and their differences were worse than predicting none (1.04 against 0.54 J/m²). The dipole is unchecked. Where two metals' barriers were calculated to differ by 0.65 eV or more, the measured difference was typically a third of that, so a ranking of metals is the calculation's, and may not hold in real contacts. The 25 electron barriers that were calculated at 0.6 eV or less, with 1.5 eV or more for holes, were 0.5 eV too low on average. About a fifth of the library was added after this comparison: most of its magnets, ordered alloys and semimetals, every crystal of over 24 atoms, and those with Pr, Nd or a noble gas. Eleven electron barriers with those metals, seven of them Cr's, were then 0.77 eV off, or 0.43 without Cr on BN, which was 2.2 eV too low. Three more were stopped unfinished.", "properties": {"electron barrier": {"bar": "missed, with an error in a change of substrate of 0.63 eV, against a bar of 0.40 and 1.31 for predicting no change", "least_change_taken_as_resolved": "0.65 eV"}, "hole barrier": {"bar": "missed, with an error in a change of substrate of 0.80 eV, against a bar of 0.40 and 1.71 for predicting no change", "least_change_taken_as_resolved": "0.8 eV"}}, "failed": {"a barrier's change between two metals on one substrate": "an error of 0.44 eV, against a bar of 0.40 and 0.38 for predicting no change", "work of separation": "an error in a change of 1.04 J/m², against a bar of 0.45 and 0.54 for predicting no change"}}, "warnings": ["Only those faces of Li₃NbO₄ that have small cells were tried, so it may have one of lower energy.", "Nothing tests how far the two crystals would react in time, or whether this interface could be grown. Other faces, endings or oxygen contents can give very different values."], "caution": "Some of these results are doubtful; see the notes after them.", "substrate": {"formula": "Li3NbO4", "space_group": "I-43m", "lattice_lengths_A": [8.359, 8.359, 8.359], "face": "(100)", "cells_in_the_ending": 1, "outer_planes_before_relaxing": "Li₆Nb₂O₈, Li₆Nb₂O₈ at 2.3 Å", "on_the_relaxed_bare_face": "each element's outermost atom lies at a depth of 0.0 Å for O, 0.1 Å for Li and 0.4 Å for Nb", "hse06_gap_eV": 5.48, "r2scan_rvv10_gap_without_spin_orbit_coupling_eV": 4.44, "spin_orbit_coupling_included": true, "bare_ionisation_energy_eV": 7.31, "bare_electron_affinity_eV": 1.83}, "film": {"formula": "Cu", "space_group": "Fm-3m", "lattice_lengths_A": [3.569, 3.569, 3.569], "face": "(100)", "cells_in_the_ending": 1, "outer_planes_before_relaxing": "Cu, Cu at 1.8 Å", "note": "The lattice lengths are the unstrained crystal's, and the bare levels the strained film's.", "bare_work_function_eV": 4.52}, "fit": "10 cells of Cu(100) on 1 of Li₃NbO₄(100), with [021] along [001], in 69.9 Å² and 230 atoms; the film is strained by +4.7% and +4.7% in the plane and −7.4% along its normal", "values": {"electron_barrier_eV": 1.35, "hole_barrier_eV": 4.14, "work_of_separation_J_per_m2": 0.69, "shortest_distance_across_A": 2.17, "interface_dipole_eV": 1.35}, "standard_errors": {}, "definitions": {"electron_barrier_eV": "The substrate's conduction edge less the Fermi level.", "hole_barrier_eV": "The Fermi level less the substrate's valence edge.", "work_of_separation_J_per_m2": "The energy to part the interface into two relaxed slabs, with the film still strained.", "shortest_distance_across_A": "The shortest distance between an atom of the substrate and one of the film.", "interface_dipole_eV": "How far joining raises the film's levels against the substrate's, from where a common vacuum level puts them."}, "search": ["the learned potential PET-MAD, with D3's dispersion, relaxed 32 placings, and has a work of separation of 1.03 J/m² for this one", "Li₃NbO₄ ends, before relaxing and in one cell of its face, in Li₆Nb₂O₈, Li₆Nb₂O₈ at 2.3 Å"], "other_endings": [], "bonding": "shortest distance across 2.17 Å (Cu–O, the film's atom first); contacts within 1.17 times their covalent radii and 0.7 Å of both atoms' shortest: Cu–O 5.7 per nm² at 2.17–2.31 Å, Cu–Li 14.3 per nm² at 2.65–2.98 Å, Cu–Nb 4.3 per nm² at 2.82–2.97 Å", "structure": {"cell_A": [[8.359, 0.0, 0.0], [0.0, 8.359, 0.0], [0.0, 0.0, 44.8]], "symbols": "Li Li O O Li Li Li Li O O O O O O Nb Nb Nb Nb O O O O O O Li Li Li Li O O Li Li Li Li O O Li Li Li Li O O O O O O Nb Nb Nb Nb O O O O O O Li Li Li Li O O Li Li Li Li O O Li Li Li Li O O O O O O Nb Nb Nb Nb O O O O O O Li Li Li Li O O Li Li Li Li O O Li Li Li Li O O O O O O Nb Nb Nb Nb O O O O O O Li Li Li Li O O Li Li Li Li O O Li Li Li Li O O O O O O Nb Nb Nb Nb O O O O O O Li Li Li Li O O Li Li Cu Cu Cu Cu Cu Cu Cu Cu Cu Cu Cu Cu Cu Cu Cu Cu Cu Cu Cu Cu Cu Cu Cu Cu Cu Cu Cu Cu Cu Cu Cu Cu Cu Cu Cu Cu Cu Cu Cu Cu Cu Cu Cu Cu Cu Cu Cu Cu Cu Cu Cu Cu Cu Cu Cu Cu Cu Cu Cu Cu Cu Cu Cu Cu Cu Cu Cu Cu Cu Cu", "substrate_atoms": 160, "positions_from_the_learned_potential_A": [[7.3, 1.06, 7.03], [1.06, 7.3, 7.04], [3.27, 3.27, 6.92], [5.09, 5.08, 6.91], [7.44, 5.17, 7.01], [0.92, 3.19, 7.01], [5.17, 7.45, 7.01], [3.19, 0.91, 7.01], [1.2, 5.18, 6.98], [7.16, 3.18, 6.98], [5.18, 1.19, 6.98], [3.18, 7.16, 6.98], [7.32, 7.32, 7.16], [1.04, 1.03, 7.16], [5.29, 3.07, 7.25], [3.07, 5.29, 7.25], [1.19, 1.18, 9.01], [7.18, 7.17, 9.0], [3.14, 5.23, 9.1], [5.23, 3.13, 9.1], [3.05, 1.03, 9.17], [5.31, 7.33, 9.16], [7.32, 5.31, 9.16], [1.03, 3.05, 9.16], [5.06, 1.0, 9.18], [3.3, 7.36, 9.19], [7.36, 3.29, 9.18], [1.0, 5.06, 9.18], [7.41, 0.95, 9.23], [0.95, 7.4, 9.23], [3.16, 3.16, 9.35], [5.2, 5.2, 9.36], [3.16, 5.2, 11.12], [5.2, 3.16, 11.12], [7.41, 7.41, 11.15], [0.95, 0.95, 11.15], [3.29, 1.0, 11.2], [5.07, 7.36, 11.2], [1.0, 3.28, 11.2], [7.36, 5.07, 11.2], [5.32, 1.03, 11.23], [3.04, 7.33, 11.23], [1.03, 5.32, 11.23], [7.33, 3.04, 11.23], [3.15, 3.15, 11.33], [5.21, 5.21, 11.33], [1.18, 7.18, 11.37], [7.18, 1.18, 11.37], [5.36, 5.36, 13.19], [3.0, 3.0, 13.19], [7.33, 1.03, 13.24], [1.03, 7.33, 13.24], [7.22, 5.21, 13.34], [1.14, 3.15, 13.34], [3.15, 1.14, 13.34], [5.21, 7.22, 13.34], [0.89, 5.19, 13.36], [7.47, 3.17, 13.36], [3.17, 7.47, 13.36], [5.19, 0.89, 13.36], [3.23, 5.13, 13.42], [5.13, 3.23, 13.42], [7.35, 7.35, 13.49], [1.01, 1.01, 13.49], [7.35, 1.01, 15.26], [1.01, 7.35, 15.26], [3.23, 3.23, 15.33], [5.13, 5.13, 15.33], [7.47, 5.19, 15.38], [0.89, 3.17, 15.38], [5.19, 7.47, 15.38], [3.17, 0.89, 15.38], [1.14, 5.21, 15.4], [7.22, 3.15, 15.4], [5.21, 1.14, 15.4], [3.15, 7.22, 15.4], [7.33, 7.33, 15.51], [1.03, 1.03, 15.51], [5.36, 3.0, 15.55], [3.0, 5.36, 15.55], [1.18, 1.18, 17.37], [7.18, 7.18, 17.37], [3.15, 5.21, 17.42], [5.21, 3.15, 17.42], [3.04, 1.03, 17.52], [5.32, 7.33, 17.52], [7.33, 5.32, 17.52], [1.03, 3.04, 17.52], [5.07, 1.01, 17.54], [3.29, 7.35, 17.54], [7.35, 3.29, 17.54], [1.01, 5.07, 17.54], [7.41, 0.95, 17.6], [0.95, 7.41, 17.6], [3.17, 3.17, 17.67], [5.19, 5.19, 17.67], [3.17, 5.19, 19.44], [5.19, 3.17, 19.44], [7.41, 7.41, 19.51], [0.95, 0.95, 19.51], [3.29, 1.01, 19.56], [5.07, 7.35, 19.56], [1.01, 3.29, 19.56], [7.35, 5.07, 19.56], [5.32, 1.03, 19.58], [3.04, 7.33, 19.58], [1.03, 5.32, 19.58], [7.33, 3.04, 19.58], [3.15, 3.15, 19.69], [5.21, 5.21, 19.69], [1.18, 7.18, 19.73], [7.18, 1.18, 19.73], [5.36, 5.36, 21.54], [3.0, 3.0, 21.54], [7.33, 1.03, 21.61], [1.04, 7.33, 21.61], [7.22, 5.21, 21.7], [1.14, 3.15, 21.71], [3.15, 1.14, 21.71], [5.2, 7.22, 21.7], [0.9, 5.2, 21.69], [7.49, 3.17, 21.68], [3.16, 7.48, 21.7], [5.19, 0.88, 21.69], [3.23, 5.12, 21.8], [5.13, 3.23, 21.78], [7.36, 7.35, 21.76], [1.01, 1.01, 21.75], [7.36, 1.02, 23.54], [1.03, 7.36, 23.62], [3.23, 3.2, 23.71], [5.14, 5.14, 23.71], [7.5, 5.2, 23.66], [0.88, 3.15, 23.72], [5.16, 7.47, 23.69], [3.17, 0.93, 23.72], [1.13, 5.2, 23.77], [7.25, 3.16, 23.75], [5.24, 1.12, 23.76], [3.14, 7.23, 23.78], [7.31, 7.31, 23.84], [1.02, 1.08, 23.92], [5.39, 2.99, 23.86], [2.99, 5.35, 23.88], [1.13, 1.11, 25.78], [7.2, 7.24, 25.69], [3.12, 5.13, 25.76], [5.29, 3.13, 25.74], [3.04, 1.11, 25.92], [5.29, 7.34, 25.9], [7.4, 5.37, 25.99], [0.9, 3.02, 25.98], [5.19, 1.04, 25.86], [3.25, 7.43, 25.78], [7.34, 3.4, 25.8], [1.04, 5.13, 25.87], [7.4, 0.85, 26.06], [0.96, 7.44, 25.88], [3.2, 3.11, 25.75], [5.15, 5.19, 25.82], [2.07, 6.78, 37.89], [1.24, 5.11, 36.29], [2.07, 6.78, 34.63], [1.24, 5.11, 33.01], [2.06, 6.78, 31.39], [1.23, 5.09, 29.69], [1.97, 6.86, 28.11], [2.91, 4.27, 37.89], [2.07, 2.6, 36.29], [2.91, 4.27, 34.63], [2.07, 2.6, 33.01], [2.92, 4.31, 31.41], [2.12, 2.71, 29.75], [2.97, 4.44, 28.03], [3.74, 1.76, 37.89], [2.91, 0.09, 36.29], [3.75, 1.76, 34.63], [2.91, 0.09, 33.01], [3.73, 1.74, 31.4], [3.04, 0.02, 29.74], [3.62, 1.67, 28.05], [7.92, 5.94, 37.89], [7.09, 4.27, 36.29], [7.93, 5.94, 34.63], [7.09, 4.27, 33.01], [7.91, 5.91, 31.41], [7.19, 4.21, 29.75], [7.84, 5.87, 28.08], [0.4, 3.44, 37.89], [7.92, 1.76, 36.29], [0.4, 3.44, 34.63], [7.93, 1.76, 33.01], [0.44, 3.44, 31.42], [7.86, 1.85, 29.79], [0.53, 3.32, 28.02], [1.24, 0.93, 37.89], [0.4, 7.62, 36.29], [1.24, 0.93, 34.63], [0.4, 7.62, 33.01], [1.25, 0.92, 31.32], [0.32, 7.51, 29.78], [1.25, 0.9, 28.5], [5.42, 5.11, 37.89], [4.58, 3.44, 36.29], [5.42, 5.11, 34.63], [4.58, 3.44, 33.01], [5.42, 5.1, 31.33], [4.49, 3.37, 29.72], [5.44, 5.08, 28.38], [6.25, 2.6, 37.89], [5.42, 0.93, 36.29], [6.25, 2.6, 34.63], [5.42, 0.93, 33.01], [6.21, 2.61, 31.4], [5.39, 0.92, 29.69], [6.15, 2.65, 28.13], [7.09, 0.09, 37.89], [6.25, 6.78, 36.29], [7.09, 0.09, 34.63], [6.25, 6.78, 33.01], [7.09, 0.13, 31.4], [6.29, 6.85, 29.75], [7.19, 0.23, 28.12], [4.58, 7.62, 37.89], [3.74, 5.94, 36.29], [4.58, 7.62, 34.63], [3.75, 5.94, 33.01], [4.61, 7.6, 31.42], [3.7, 6.01, 29.73], [4.73, 7.52, 28.0]], "relaxed_positions_A": [[7.3, 1.06, 7.03], [1.06, 7.3, 7.04], [3.27, 3.27, 6.92], [5.09, 5.08, 6.91], [7.44, 5.17, 7.01], [0.92, 3.19, 7.01], [5.17, 7.45, 7.01], [3.19, 0.91, 7.01], [1.2, 5.18, 6.98], [7.16, 3.18, 6.98], [5.18, 1.19, 6.98], [3.18, 7.16, 6.98], [7.32, 7.32, 7.16], [1.04, 1.03, 7.16], [5.29, 3.07, 7.25], [3.07, 5.29, 7.25], [1.19, 1.18, 9.01], [7.18, 7.17, 9.0], [3.14, 5.23, 9.1], [5.23, 3.13, 9.1], [3.05, 1.03, 9.17], [5.31, 7.33, 9.16], [7.32, 5.31, 9.16], [1.03, 3.05, 9.16], [5.06, 1.0, 9.18], [3.3, 7.36, 9.19], [7.36, 3.29, 9.18], [1.0, 5.06, 9.18], [7.41, 0.95, 9.23], [0.95, 7.4, 9.23], [3.16, 3.16, 9.35], [5.2, 5.2, 9.36], [3.16, 5.2, 11.12], [5.2, 3.16, 11.12], [7.41, 7.41, 11.15], [0.95, 0.95, 11.15], [3.29, 1.0, 11.2], [5.07, 7.36, 11.2], [1.0, 3.28, 11.2], [7.36, 5.07, 11.2], [5.32, 1.03, 11.23], [3.04, 7.33, 11.23], [1.03, 5.32, 11.23], [7.33, 3.04, 11.23], [3.15, 3.15, 11.33], [5.21, 5.21, 11.33], [1.18, 7.18, 11.37], [7.18, 1.18, 11.37], [5.36, 5.36, 13.19], [3.0, 3.0, 13.19], [7.33, 1.03, 13.24], [1.03, 7.33, 13.24], [7.22, 5.21, 13.34], [1.14, 3.15, 13.34], [3.15, 1.14, 13.34], [5.21, 7.22, 13.34], [0.89, 5.19, 13.36], [7.47, 3.17, 13.36], [3.17, 7.47, 13.36], [5.19, 0.89, 13.36], [3.23, 5.13, 13.42], [5.13, 3.23, 13.42], [7.35, 7.35, 13.49], [1.01, 1.01, 13.49], [7.35, 1.01, 15.26], [1.01, 7.35, 15.26], [3.23, 3.23, 15.33], [5.13, 5.13, 15.33], [7.47, 5.19, 15.38], [0.89, 3.17, 15.38], [5.19, 7.47, 15.38], [3.17, 0.89, 15.38], [1.14, 5.21, 15.4], [7.22, 3.15, 15.4], [5.21, 1.14, 15.4], [3.15, 7.22, 15.4], [7.33, 7.33, 15.51], [1.03, 1.03, 15.51], [5.36, 3.0, 15.55], [3.0, 5.36, 15.55], [1.18, 1.18, 17.37], [7.18, 7.18, 17.37], [3.15, 5.21, 17.42], [5.21, 3.15, 17.42], [3.04, 1.03, 17.52], [5.32, 7.33, 17.52], [7.33, 5.32, 17.52], [1.03, 3.04, 17.52], [5.07, 1.01, 17.54], [3.29, 7.35, 17.54], [7.35, 3.29, 17.54], [1.01, 5.07, 17.54], [7.41, 0.95, 17.6], [0.95, 7.41, 17.6], [3.17, 3.17, 17.67], [5.19, 5.19, 17.67], [3.17, 5.19, 19.44], [5.19, 3.17, 19.44], [7.41, 7.41, 19.51], [0.95, 0.95, 19.51], [3.29, 1.01, 19.56], [5.07, 7.35, 19.56], [1.01, 3.29, 19.56], [7.35, 5.07, 19.56], [5.32, 1.03, 19.58], [3.04, 7.33, 19.58], [1.03, 5.32, 19.58], [7.33, 3.04, 19.58], [3.15, 3.15, 19.69], [5.21, 5.21, 19.69], [1.18, 7.18, 19.73], [7.18, 1.18, 19.73], [5.36, 5.36, 21.56], [3.0, 3.0, 21.56], [7.33, 1.03, 21.6], [1.03, 7.34, 21.6], [7.22, 5.22, 21.7], [1.14, 3.15, 21.7], [3.14, 1.14, 21.71], [5.2, 7.22, 21.7], [0.88, 5.19, 21.73], [7.48, 3.18, 21.72], [3.16, 7.49, 21.74], [5.18, 0.87, 21.72], [3.22, 5.13, 21.78], [5.13, 3.23, 21.77], [7.35, 7.34, 21.85], [1.01, 1.02, 21.87], [7.34, 1.0, 23.59], [1.0, 7.37, 23.7], [3.23, 3.21, 23.69], [5.13, 5.14, 23.69], [7.48, 5.21, 23.74], [0.87, 3.15, 23.77], [5.18, 7.47, 23.76], [3.15, 0.93, 23.79], [1.12, 5.2, 23.76], [7.24, 3.16, 23.77], [5.23, 1.13, 23.77], [3.14, 7.23, 23.77], [7.28, 7.31, 23.88], [0.99, 1.09, 23.92], [5.38, 2.99, 23.9], [2.98, 5.36, 23.89], [1.14, 1.1, 25.8], [7.21, 7.23, 25.75], [3.13, 5.17, 25.74], [5.25, 3.16, 25.74], [3.02, 1.07, 25.88], [5.31, 7.33, 25.98], [7.41, 5.37, 26.04], [0.91, 3.0, 26.06], [5.16, 1.03, 25.96], [3.23, 7.38, 25.87], [7.32, 3.37, 25.93], [1.06, 5.11, 25.96], [7.4, 0.84, 26.15], [0.94, 7.44, 25.85], [3.19, 3.13, 25.88], [5.14, 5.21, 25.91], [2.16, 6.7, 38.16], [1.32, 5.03, 36.57], [2.16, 6.7, 34.91], [1.32, 5.03, 33.28], [2.14, 6.69, 31.65], [1.27, 5.01, 29.93], [2.12, 6.73, 28.4], [2.99, 4.2, 38.16], [2.16, 2.52, 36.57], [2.99, 4.2, 34.91], [2.16, 2.52, 33.28], [2.98, 4.23, 31.67], [2.17, 2.58, 30.02], [3.03, 4.29, 28.39], [3.83, 1.69, 38.16], [2.99, 0.02, 36.57], [3.83, 1.69, 34.91], [2.99, 0.02, 33.28], [3.83, 1.67, 31.67], [3.1, -0.04, 30.0], [3.76, 1.67, 28.36], [8.01, 5.87, 38.16], [7.17, 4.2, 36.57], [8.01, 5.87, 34.91], [7.17, 4.2, 33.28], [8.0, 5.85, 31.67], [7.25, 4.15, 29.97], [7.93, 5.8, 28.25], [0.48, 3.36, 38.16], [8.01, 1.69, 36.57], [0.49, 3.36, 34.91], [8.01, 1.69, 33.28], [0.5, 3.37, 31.68], [8.0, 1.75, 30.01], [0.62, 3.26, 28.2], [1.32, 0.85, 38.16], [0.48, 7.54, 36.57], [1.32, 0.85, 34.91], [0.49, 7.54, 33.28], [1.33, 0.83, 31.62], [0.41, 7.47, 29.99], [1.36, 0.81, 28.6], [5.5, 5.03, 38.16], [4.66, 3.36, 36.57], [5.5, 5.03, 34.91], [4.67, 3.36, 33.28], [5.52, 5.03, 31.62], [4.61, 3.32, 30.02], [5.49, 4.99, 28.53], [6.34, 2.53, 38.16], [5.5, 0.85, 36.57], [6.34, 2.53, 34.91], [5.5, 0.85, 33.28], [6.32, 2.52, 31.66], [5.5, 0.82, 29.95], [6.24, 2.55, 28.41], [7.17, 0.02, 38.16], [6.34, 6.7, 36.57], [7.17, 0.02, 34.91], [6.34, 6.7, 33.28], [7.17, 0.03, 31.66], [6.38, 6.75, 29.95], [7.26, 0.16, 28.29], [4.66, 7.54, 38.16], [3.83, 5.87, 36.57], [4.67, 7.54, 34.91], [3.83, 5.87, 33.28], [4.7, 7.54, 31.68], [3.84, 5.93, 30.0], [4.78, 7.48, 28.21]], "largest_force_eV_per_A": 0.063}, "notes_on_the_results": {"known_limit": "Against measurements of liquid metals on crystals with a gap, this method's works of separation did worse than predicting no change. They are those of ideal, clean faces, and can be many times the measured ones, above all on diamond, SiC and nitrides. "}, "run_times": ["structure search with the learned potential PET-MAD and D3 (230 atoms): 514 s on 16 vCPUs (AMD EPYC).", "r²SCAN+rVV10 potentials and edges of a bulk crystal in our DFT code (32 atoms): 9 s on 16 vCPUs (AMD EPYC).", "HSE06 band edges of a bulk crystal in our DFT code (32 atoms): 17 s on 60 vCPUs (AMD EPYC).", "r²SCAN+rVV10 relaxation of a slab in our DFT code, 3 runs (70 to 230 atoms): 29 to 1,022 s each on 16 vCPUs (AMD EPYC, Intel Xeon).", "r²SCAN+rVV10 single point of a slab in our DFT code, 3 runs (70 to 230 atoms): 83 to 586 s each on 16 vCPUs (AMD EPYC)."]}